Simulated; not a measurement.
{"property": "structure and energy of a dislocation's core", "host": "GaAs", "host_structure": "zinc-blende", "dislocation": "Lomer edge dislocation", "burgers_vector": "1/2⟨110⟩, 4.01 Å long", "line": "⟨110⟩", "glide_plane": "{001}", "form": "another bonding, which relaxed from the start '6/8 ring' (rings as seen along the line)", "series": "The Lomer edge dislocation by host and by form, and the dislocations of GaAs.", "cell": "A periodic cell of 280 atoms, 8.0 Å long along the line, has two straight dislocations of opposite sign. Each lies 15 Å from the nearest other, and the cell was strained to cancel its mean stress, except along the line. The two cores are chemically unlike, and can carry opposite charges, which shifts each one's electrostatic potential.", "method": "Plane-wave PAW DFT, at 0 K, with no vibrations or spin–orbit coupling. Every run has a cutoff of 330 eV (the middle of its fade, and below the program's default for many elements), with the DFT code's larger frozen core for As, and Gaussian smearing of 0.01 eV. r²SCAN relaxed the structures, at its own lattice. The values in HSE06 and a dielectric-dependent r²SCAN hybrid (8.6% exact exchange, which is 1/ε∞ in r²SCAN) are single points on those. Each supercell's energy follows the DFT code's search for lower electronic states, magnetic ones included. Forces are under 0.005 eV/Å on a 1×1×2 k-mesh that is shifted by a quarter step. The final energies and bands are on Γ-centred meshes, of 1×1×6 in r²SCAN, and 1×1×4 in HSE06 and the dielectric-dependent r²SCAN hybrid.", "search": "Classical potentials, fitted to other crystals of this sort or to this one, relaxed 2848 starts from elasticity, some after heating. DFT relaxed 3 of their low or well-known forms. The learned potential PET-MAD then relaxed 320 random leaps from the lowest, and DFT relaxed 1 of its other forms. Only neutral, stoichiometric cells of this period were tried.", "definition": "Energies are for each Å of one dislocation, as the mean of the two. The excess is over the same atoms in the perfect crystal, and depends on this cell. The core's energy is that less the array's anisotropic elastic energy, such that a lone dipole of width d along x has 2 E_core + 2 K ln(d/b). So it depends on the choice of b as the core's radius. The excess volume is the cell's over the crystal's for the same atoms, at the crystal's length along the line. It includes the change that would cancel the relaxation's leftover stress, by linear elasticity. Forms are compared by the core's energy, with r²SCAN's elastic energies in every method.", "known_errors": "This kind of calculation missed its check against measurements. Only 4 of 11 HSE06 level depths were within a factor of 1.5 (median error 61%), and those of partials in CdTe, ZnSe and GaN, which charge each other in these cells, were 680–850% too deep. r²SCAN matched 9 of 11 imaged forms, no better than guessing, missing AlN's edge and GaN's mixed core. Two spacings in CdTe were 1% and 11% too wide. Energies and bond lengths are unchecked. For the lowest forms of 12 partials and Lomer dislocations, a cell with 1.8 times the atoms changed the core's energy by 0.005 eV/Å (2%) on average, and the array's HSE06 gap by 0.05 eV (5%). Split and metallic cores can change several times as much. In 19 random cases, twice as many leaps from another seed found a lower form twice, by up to 0.015 eV/Å (4%), and once missed the first search's, by 0.07 eV/Å (12%). In 58 tests of r²SCAN, PBEsol and RPBE on small cells, these settings gave forces within 0.5% of those at 600 eV with the default cores.", "doubts": ["Some of these results are doubtful; see the notes after them."], "excess_energy_eV_per_ang": {"r²SCAN": 1.207, "HSE06": 1.207, "dielectric-dependent r²SCAN hybrid": 1.248}, "in_r²SCAN": {"core_energy_eV_per_ang": 0.454, "elastic_energy_eV_per_ang": 0.754, "prefactor_K_eV_per_ang": 0.529, "excess_volume_ang3_per_ang": 4.5, "crystal": {"lattice_ang": {"a": 5.669}, "stiffness_GPa": {"C11": 117, "C12": 50, "C44": 60}}}, "forms": {"energy_over_r²SCAN's_lowest_form_eV_per_ang": {"5/7 ring (rings as seen along the line)": {"r²SCAN": 0.0, "HSE06": 0.0, "dielectric-dependent r²SCAN hybrid": 0.0}, "another bonding, which relaxed from the start '6/8 ring' (rings as seen along the line)": {"r²SCAN": 0.22, "HSE06": 0.216, "dielectric-dependent r²SCAN hybrid": 0.226}}, "agreement": "No method puts another form more than 0.005 eV/Å below r²SCAN's lowest.", "caution": "Some of these results are doubtful; see the notes after them.", "notes_on_the_results": {"caution": ["The forms' two cores ended from 20 to 25 Å apart along x. The elastic term makes up for that only roughly: one 60° core of Si differed by 0.06 eV/Å (18%) between 17 and 21 Å."]}}, "Kohn_Sham_levels": {"about": "In eV above the perfect crystal's valence edge, as the potential at the atoms farthest from the cores places it, and at the mesh's k-points. They include the shifts from the array's strain. Where has_gap is false, bands overlap or are partly filled. bands has up to four filled and four empty ones that reach into the gap (in a magnetic cell each is one spin's), each as its lowest and highest level, its filling, and at its end nearest mid-gap its shares within 2.3 bonds of the first core and the second core (where an even spread gives 0.12).", "r²SCAN": {"crystal's_gap": 0.96, "highest_filled_level": 0.33, "lowest_empty_level": 0.62, "has_gap": true}, "HSE06": {"crystal's_gap": 1.36, "highest_filled_level": 0.36, "lowest_empty_level": 0.95, "has_gap": true, "bands": [[-0.11, 0.14, 1.0, 0.27, 0.02], [-0.02, 0.16, 1.0, 0.5, 0.02], [0.0, 0.36, 1.0, 0.39, 0.04], [0.95, 1.31, 0.0, 0.21, 0.17], [1.09, 1.65, 0.0, 0.08, 0.6], [1.25, 1.76, 0.0, 0.74, 0.02]]}, "dielectric-dependent r²SCAN hybrid": {"crystal's_gap": 1.37, "highest_filled_level": 0.35, "lowest_empty_level": 0.96, "has_gap": true}}, "structure_in_r²SCAN": {"about": "z is along the line, and y normal to {001}. The atoms nearest to a core are given as element, x, y and z in Å from its middle, and Löwdin charge in e (less the cell's mean). Atoms count as bonded within 1.2 times the crystal's bond, and like ones that share no unlike neighbour within 1.22 times their covalent radii's sum and 1.4 bonds (1.5 if both lack a neighbour).", "cell_ang": [[20.57, -20.02, -1.84], [19.6, 20.02, 2.0], [0.0, 0.0, 8.02]], "first core": {"period_ang": 4.01, "in_8.02_ang_of_line": {"rings_of_3_4_5_or_7_atoms": {"5": 2, "7": 2}, "atoms_without_their_four_usual_neighbours": {"As bonded to 3 Ga": 2, "Ga bonded to 2 As and 1 Ga": 2, "Ga bonded to 3 As and 1 Ga": 2}}, "shortest_and_longest_bonds_ang": {"Ga–As": [2.36, 2.69], "Ga–Ga": [2.61, 2.61]}, "least_and_greatest_bond_angle_deg": [90, 158], "least_and_greatest_Voronoi_volume_percent_over_the_crystal's": [-8.9, 19.3], "atoms": ["As -1.27 0.92 7.77 -0.19", "As -1.28 0.91 3.76 -0.19", "Ga 1.53 1.86 1.26 0.14", "Ga 1.53 1.86 5.27 0.14", "Ga 2.50 -0.40 0.38 0.04", "Ga 2.50 -0.40 4.39 0.04", "As 2.15 -1.95 6.32 -0.06", "As 2.15 -1.95 2.32 -0.06", "Ga -2.01 2.09 1.76 0.05", "Ga -2.02 2.09 5.77 0.05", "Ga -2.83 -0.84 7.94 0.09", "Ga -2.85 -0.84 3.93 0.09", "As -2.44 -2.27 1.95 -0.08", "As -2.44 -2.27 5.95 -0.08", "Ga -0.08 -3.43 6.10 0.11", "Ga -0.08 -3.44 2.09 0.11", "As -0.16 3.59 1.73 -0.06", "As -0.16 3.59 5.74 -0.06"]}, "second core": {"period_ang": 8.02, "in_8.02_ang_of_line": {"rings_of_3_4_5_or_7_atoms": {"5": 4, "7": 6}, "atoms_without_their_four_usual_neighbours": {"As bonded to 1 As and 3 Ga": 2, "As bonded to 2 As and 1 Ga": 2, "Ga bonded to 3 As": 2, "Ga bonded to 3 As and 1 Ga": 2}}, "shortest_and_longest_bonds_ang": {"Ga–As": [2.34, 2.64], "As–As": [2.45, 2.55], "Ga–Ga": [2.47, 2.47]}, "least_and_greatest_bond_angle_deg": [91, 144], "least_and_greatest_Voronoi_volume_percent_over_the_crystal's": [-8.0, 17.3], "electron's_potential_energy_around_it_over_the_far_atoms'_eV": -0.06, "atoms": ["As -0.42 0.61 6.81 -0.01", "As -0.42 0.61 1.34 -0.01", "Ga 0.40 -1.92 4.08 -0.01", "Ga 1.95 0.80 6.14 0.04", "Ga 1.95 0.80 2.02 0.04", "As 2.30 -0.47 4.08 -0.07", "Ga 1.12 -2.30 0.07 0.14", "As 2.64 -0.52 0.07 -0.08", "Ga -2.06 -1.78 4.07 -0.01", "As -1.74 2.57 6.15 0.00", "As -1.75 2.57 1.98 0.00", "Ga -2.66 -1.99 0.05 0.15", "As 1.02 -3.39 5.99 -0.07", "As 1.02 -3.39 2.17 -0.07", "As -3.97 -0.22 4.06 -0.05", "Ga -3.90 1.25 6.04 0.07", "Ga -3.90 1.25 2.08 0.07", "As -2.63 -3.22 2.11 -0.07", "As -2.63 -3.22 6.01 -0.07", "As -4.16 -0.14 0.05 -0.07", "Ga -1.31 3.98 4.07 0.08", "As 3.48 2.65 6.09 -0.08", "As 3.48 2.65 2.06 -0.08", "Ga -1.47 4.13 0.06 0.07"]}}, "notes_on_the_results": {"doubts": ["So whatever happens over about 5 Å from a core may owe more to the cell than to a lone dislocation."]}, "run_times": ["r²SCAN relaxations of a clean dipole's atoms and cell, in the DFT code, 3 runs (280 atoms): 1,298 to 4,205 s each on 16 vCPUs (AMD EPYC).", "r²SCAN single point of a clean dipole, with a search for lower electronic states, in the DFT code (280 atoms): 27 s on one H200.", "HSE06 single point of a clean dipole, with a search for lower electronic states, in the DFT code (280 atoms): 43 s on one H100.", "dielectric-dependent r²SCAN hybrid single point of a clean dipole, with a search for lower electronic states, in the DFT code (280 atoms): 48 s on one H200.", "a search for other forms of the cores, with the learned potential PET-MAD, 2 runs (280 atoms): 525 to 594 s each on 16 vCPUs (AMD EPYC).", "r²SCAN single point of the perfect supercell, with a search for lower electronic states, in the DFT code (280 atoms): 22 s on one H200.", "HSE06 single point of the perfect supercell, with a search for lower electronic states, in the DFT code (280 atoms): 34 s on one H200.", "dielectric-dependent r²SCAN hybrid single point of the perfect supercell, with a search for lower electronic states, in the DFT code (280 atoms): 37 s on one H200."]}